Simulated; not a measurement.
{"material": "amorphous Si₇₅Y₂₅ oxynitride with 15% N", "family": "silicate, aluminate and oxynitride glasses", "design": {"Al": 0, "Mg": 0, "Sr": 0, "La": 0, "Y": 25, "Sc": 0, "Ta": 0, "Ti": 0, "nitrogen": 15}, "nominal_atomic_percent": {"Si": 27.33, "Y": 9.11, "O": 54.02, "N": 9.53}, "method": "One small cell of this glass, which a learned potential quenched from the melt. r²SCAN in the DFT code relaxed the atoms without spin, in a cell whose volume the potential had set, and HSE06 was run on the result. A gap lies between a cell's highest filled and lowest empty levels at Γ, so tail and defect states count. The formation energy is from the elements' crystals and O₂ and N₂ molecules, with no correction. The quench is many orders of magnitude faster than any real melt's, and the glass has no hydrogen or pores, so a deposited film may be denser or lighter. This composition may crystallise, unmix or lose nitrogen when it is really melted.", "check_against_measurements": "None of these values has been checked against measurements.", "atoms_in_the_cell": {"N": 8, "O": 44, "Si": 22, "Y": 8}, "shows_crystalline_order": false, "formation_energy_ev_per_atom": -2.791, "r2scan_gap_ev": 3.572, "hse06_gap_ev": 4.537, "relaxation": {"converged": true, "steps": 7, "energy_change_ev": -0.105, "largest_force_left_ev_per_angstrom": 0.043}, "structure_from_the_learned_potential": {"cubic_cell_side_angstrom": 10.384, "positions_angstrom": {"N": [[1.454, 1.604, 5.956], [0.018, 2.463, 1.899], [8.861, 5.855, 6.385], [8.87, 4.702, 2.667], [7.604, 1.449, 9.479], [2.127, 7.219, 0.621], [7.334, 4.051, 4.957], [4.693, 5.466, 0.939]], "O": [[4.441, 0.073, 2.147], [2.049, 5.473, 2.818], [6.53, 8.902, 2.482], [2.534, 1.586, 9.487], [0.789, 7.514, 5.173], [6.666, 1.536, 5.611], [3.386, 0.765, 7.207], [6.148, 3.805, 2.586], [4.008, 6.888, 9.04], [5.872, 5.449, 6.769], [2.048, 8.7, 8.684], [3.158, 3.314, 7.411], [0.445, 4.933, 0.741], [6.577, 6.265, 3.205], [1.467, 9.931, 1.464], [2.338, 9.612, 5.385], [8.906, 3.764, 10.264], [3.294, 1.711, 4.226], [6.326, 3.682, 10.286], [10.023, 10.102, 6.423], [4.217, 2.742, 1.486], [7.743, 3.908, 7.947], [8.117, 9.236, 9.824], [9.271, 2.193, 5.674], [2.585, 8.23, 3.17], [8.638, 7.637, 3.896], [10.196, 0.523, 9.619], [7.126, 9.244, 5.592], [3.43, 7.023, 5.219], [7.979, 1.851, 3.409], [1.554, 4.532, 5.738], [9.117, 6.918, 9.202], [5.698, 10.11, 10.327], [4.687, 7.988, 1.04], [0.535, 3.255, 7.87], [5.076, 1.941, 8.826], [1.749, 6.052, 8.397], [8.727, 0.365, 1.468], [0.363, 7.343, 2.243], [4.737, 0.057, 5.268], [6.497, 7.088, 9.711], [8.138, 7.312, 1.284], [6.081, 10.278, 7.697], [10.179, 0.531, 3.849]], "Si": [[7.327, 4.733, 3.333], [10.35, 0.966, 5.427], [8.013, 7.634, 10.083], [9.665, 3.903, 1.387], [3.564, 1.957, 8.31], [8.74, 0.317, 10.205], [5.042, 6.763, 10.333], [1.562, 3.19, 6.65], [9.39, 1.314, 2.612], [5.28, 3.925, 1.118], [6.117, 0.697, 9.092], [2.25, 8.105, 4.829], [6.151, 0.002, 6.078], [2.357, 7.268, 9.294], [7.858, 2.433, 4.957], [3.086, 0.705, 5.516], [7.607, 3.171, 9.441], [7.54, 7.608, 2.747], [7.407, 4.94, 6.538], [5.392, 9.431, 1.388], [1.589, 8.416, 1.814], [1.23, 6.075, 1.548]], "Y": [[5.184, 1.651, 3.354], [3.706, 5.632, 6.968], [10.358, 5.612, 4.462], [4.064, 6.486, 2.871], [1.191, 0.133, 8.109], [10.017, 5.162, 8.381], [2.207, 1.546, 1.317], [8.92, 8.171, 5.96]]}}, "structure_relaxed_by_dft": {"cubic_cell_side_angstrom": 10.384, "positions_angstrom": {"N": [[1.476, 1.607, 5.956], [0.025, 2.468, 1.901], [8.841, 5.856, 6.399], [8.858, 4.693, 2.663], [7.61, 1.448, 9.493], [2.104, 7.221, 0.603], [7.348, 4.046, 4.958], [4.698, 5.472, 0.914]], "O": [[4.431, 0.065, 2.148], [2.081, 5.437, 2.778], [6.525, 8.904, 2.486], [2.528, 1.611, 9.471], [0.788, 7.506, 5.161], [6.669, 1.521, 5.593], [3.415, 0.762, 7.21], [6.111, 3.813, 2.59], [4.013, 6.917, 9.024], [5.839, 5.415, 6.757], [2.021, 8.709, 8.675], [3.156, 3.314, 7.42], [0.444, 4.929, 0.729], [6.569, 6.262, 3.22], [1.453, 9.93, 1.465], [2.339, 9.605, 5.378], [8.899, 3.76, 10.26], [3.322, 1.732, 4.25], [6.331, 3.678, 10.298], [10.028, 10.114, 6.428], [4.194, 2.746, 1.462], [7.722, 3.913, 7.95], [8.16, 9.239, 9.82], [9.287, 2.197, 5.661], [2.58, 8.231, 3.155], [8.64, 7.64, 3.896], [10.215, 0.573, 9.664], [7.132, 9.239, 5.602], [3.424, 7.011, 5.198], [7.985, 1.868, 3.402], [1.568, 4.541, 5.771], [9.151, 6.903, 9.26], [5.7, 10.107, 10.335], [4.68, 7.984, 1.036], [0.526, 3.231, 7.881], [5.08, 1.944, 8.853], [1.762, 6.065, 8.378], [8.722, 0.365, 1.481], [0.38, 7.309, 2.26], [4.744, 0.038, 5.267], [6.516, 7.109, 9.702], [8.142, 7.314, 1.297], [6.09, 10.28, 7.703], [10.178, 0.536, 3.849]], "Si": [[7.316, 4.722, 3.326], [10.366, 0.969, 5.428], [8.035, 7.634, 10.098], [9.663, 3.909, 1.382], [3.578, 1.958, 8.3], [8.761, 0.324, 10.217], [5.057, 6.775, 10.307], [1.556, 3.187, 6.672], [9.388, 1.319, 2.62], [5.267, 3.92, 1.109], [6.125, 0.696, 9.102], [2.249, 8.097, 4.813], [6.155, 10.374, 6.082], [2.357, 7.287, 9.279], [7.865, 2.426, 4.954], [3.097, 0.694, 5.523], [7.605, 3.174, 9.44], [7.537, 7.604, 2.755], [7.388, 4.938, 6.545], [5.383, 9.425, 1.394], [1.562, 8.408, 1.81], [1.238, 6.062, 1.541]], "Y": [[5.193, 1.628, 3.376], [3.666, 5.64, 6.963], [10.329, 5.582, 4.497], [4.047, 6.493, 2.844], [1.164, 0.167, 8.117], [10.011, 5.156, 8.38], [2.176, 1.558, 1.271], [8.933, 8.191, 5.94]]}}, "run_times": ["a learned potential's quench at 7 K/ps in LAMMPS, 4 melts to a run, 4 runs (398 atoms): 3,174 to 5,053 s each on 4 vCPUs (AMD EPYC).", "a learned potential's quench of 6 small cells in LAMMPS (77 atoms): 243 s on 4 vCPUs (AMD EPYC).", "r²SCAN relaxation, 6 runs (77 to 82 atoms): 48 to 93 s each on 16 vCPUs (Intel Xeon).", "r²SCAN single point, 6 runs (77 to 82 atoms): 7 to 13 s each on 16 vCPUs (Intel Xeon).", "HSE06 single point, 6 runs (77 to 82 atoms): 16 to 33 s each on 16 vCPUs (Intel Xeon)."]}